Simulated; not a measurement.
{"formula": "KTe6", "space_group": "C2/c", "property": "Bader charges", "method": {"name": "r²SCAN+rVV10, with Bader's analysis of the density", "program": "our DFT code", "known_error": "In our tests on over 100 crystals, our DFT code's and VASP's mean charges of an element differed by 0.01 e in the median, and by about 0.3 e at most, in perchlorates, where our DFT code's match a calculation with all the electrons."}, "notes": ["Sites are numbered by element in the order of the structure's list, and are given only where an element's atoms differ by 0.05 e or more.", "A Bader charge is not an oxidation state: in a salt it's usually smaller, and in an alloy it also counts how the atoms share the space.", "Our own script averages the atoms' charges, and gives any maximum of the density on a bond between two like atoms of a non-metal or metalloid to those atoms.", "Electrons between the atoms, as in an electride, count as an atom's unless the density has a maximum there.", "The values leave out spin–orbit coupling."], "values": {"mean_charges_e": {"K": 0.81, "Te": -0.13}, "charges_of_unlike_sites_e": {"Te1": -0.12, "Te2": -0.11, "Te3": -0.17}, "mean_basin_volumes_Å3": {"K": 21.7, "Te": 36.8}}, "structure": {"cell": {"a": 11.289, "b": 7.364, "c": 12.462, "beta": 110.44}, "sites": [["K", "4e", 0, 0.1288, 0.25], ["Te", "8f", 0.0749, 0.1995, 0.5584], ["Te", "8f", 0.1875, 0.4522, 0.0948], ["Te", "8f", 0.2079, 0.4837, 0.8497]], "relaxed_in": "r²SCAN+rVV10", "starting_structure": "a guess, made by putting other elements into another crystal's structure, and relaxing or resizing it with learned potentials"}, "ground_state": {"method": "r²SCAN+rVV10", "program": "our DFT code", "energy_above_hull_meV_per_atom": 7, "magnetic_order": "none"}, "run_times": {"this_property": ["Our DFT code, r²SCAN+rVV10 single point with Bader charges (14 atoms, 192 k-points): 31 s on 16 vCPUs (Intel Xeon)."]}}